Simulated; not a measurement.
{"formula": "Ca5Pt3", "space_group": "I4/mcm", "property": "Bader charges", "method": {"name": "r²SCAN, with Bader's analysis of the density", "program": "our DFT code", "known_error": "In our tests on over 100 crystals, our DFT code's and VASP's mean charges of an element differed by 0.01 e in the median, and by about 0.3 e at most, in perchlorates, where our DFT code's match a calculation with all the electrons."}, "notes": ["Sites are numbered by element in the order of the structure's list, and are given only where an element's atoms differ by 0.05 e or more.", "A Bader charge is not an oxidation state: in a salt it's usually smaller, and in an alloy it also counts how the atoms share the space.", "Our own script averages the atoms' charges, and gives any maximum of the density on a bond between two like atoms of a non-metal or metalloid to those atoms.", "Electrons between the atoms, as in an electride, count as an atom's unless the density has a maximum there.", "The values leave out spin–orbit coupling.", "The remaining notes are on the crystal's structure and ground state.", "A crystal with this formula and space group has been made, but this one began from another, predicted structure, and needn't have the same arrangement of atoms."], "values": {"mean_charges_e": {"Ca": 1.29, "Pt": -2.14}, "charges_of_unlike_sites_e": {"Pt1": -2.58, "Pt2": -1.92}, "mean_basin_volumes_Å3": {"Ca": 15.6, "Pt": 41.0}, "electrons_outside_the_atoms_per_formula_unit": 0.04}, "structure": {"cell": {"a": 7.565, "c": 14.104}, "sites": [["Ca", "4c", 0, 0, 0], ["Ca", "16l", 0.1734, 0.6734, 0.1417], ["Pt", "4a", 0, 0, 0.25], ["Pt", "8h", 0.3738, 0.8738, 0]], "relaxed_in": "r²SCAN", "starting_structure": "a guess, made by putting other elements into another crystal's structure, and relaxing or resizing it with learned potentials"}, "ground_state": {"method": "r²SCAN", "program": "our DFT code", "energy_above_hull_meV_per_atom": 7, "magnetic_order": "none"}, "notes_on_the_results": {"notes": ["The density has maxima away from the nuclei, whose 0.04 electrons per formula unit belong to no atom."]}, "run_times": {"this_property": ["Our DFT code, r²SCAN single point with Bader charges (16 atoms, 245 k-points): 59 s on 4 vCPUs (Intel Xeon)."]}}